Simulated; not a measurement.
{"formula": "ScB12H12", "space_group": "C2/c", "property": "magnetic ground state among collinear orders", "method": {"name": "r²SCAN", "program": "dft", "known_error": "On insulators without a U in our tests, it told rightly whether a magnet has a net moment or is an antiferromagnet in 124 of 135, missed measured ordered moments by 0.4 μB on average, and gave an order to 9 of 22 that really have none. Its competing phases and elements may have used any of our builds. Put on one zero, their energies agreed within 0.13 meV per atom in nine of ten, but about one magnetic run in fifty ended in another state."}, "notes": ["The moments are spins alone, and a site's is that within a sphere whose radius is about 0.4 of its atom's shortest bond."], "caution": "Some of these results are doubtful; see the notes after them.", "values": {"magnetic_order": "antiferromagnetic", "kind_of_order_is_decided_in_this_method": true, "net_moment_μB_per_formula_unit": 0.0, "site_moments_μB": {"Sc": [0.51, -0.51]}, "list_of_orders": [{"order": "the ground state's order (spins opposed in none of the Sc–Sc pairs at 6.52 Å, none at 6.84 Å, all at 6.96 Å and all at 7.41 Å)", "energy_meV_per_magnetic_atom": -3.5}, {"order": "spins opposed in none of the Sc–Sc pairs at 6.52 Å, all at 6.84 Å, all at 6.96 Å and none at 7.41 Å", "energy_meV_per_magnetic_atom": -2.6}, {"order": "spins opposed in all of the Sc–Sc pairs at 6.52 Å, half at 6.84 Å, half at 6.96 Å and all at 7.41 Å", "energy_meV_per_magnetic_atom": -1.8}, {"order": "spins opposed in all of the Sc–Sc pairs at 6.52 Å, half at 6.84 Å, none at 6.96 Å and half at 7.41 Å", "energy_meV_per_magnetic_atom": -1.8}, {"order": "parallel spins", "energy_meV_per_magnetic_atom": 0}]}, "structure": {"cell": {"a": 6.516, "b": 12.027, "c": 12.059, "beta": 92.03}, "sites": [["Sc", "4e", 0, 0.1793, 0.25], ["B", "8f", 0.042, 0.1545, 0.8908], ["B", "8f", 0.0882, 0.0358, 0.807], ["B", "8f", 0.0901, 0.2739, 0.8073], ["B", "8f", 0.1636, 0.2276, 0.6748], ["B", "8f", 0.1667, 0.0809, 0.6732], ["B", "8f", 0.2438, 0.1547, 0.7962], ["H", "8f", 0.0746, 0.1548, -0.0117], ["H", "8f", 0.0822, 0.3419, 0.1672], ["H", "8f", 0.154, 0.0481, 0.3506], ["H", "8f", 0.1629, 0.3571, 0.8467], ["H", "8f", 0.2149, 0.2224, 0.3812], ["H", "8f", 0.2146, 0.4688, 0.3801]], "relaxed_in": "r²SCAN", "starting_structure": "a guess, made by putting other elements into another crystal's structure, and relaxing or resizing it with learned potentials"}, "ground_state": {"method": "r²SCAN", "program": "dft", "energy_above_hull_meV_per_atom": 0}, "notes_on_the_results": {"notes": ["By their coarse meshes of k-points, the list's energies can be several meV off.", "Spins are parallel out to 6.84 Å, and opposed in all of the Sc–Sc pairs at 6.96 Å and in all at 7.16 Å. The spins form alternating (001) layers, 6.0 Å apart. With its spins parallel, the net moment is 1.00 μB per formula unit, which counts the spin outside the spheres too.", "This is the lowest state found from 16 collinear starts. The list's distances and energies, per Sc, are from rougher runs with fewer k-points, on the structure relaxed from parallel spins. With the full k-points, and relaxed only where that promised a gain, this state lies 3.5 meV per Sc below parallel spins. Relaxing this order promised next to no gain, so its structure is the one to which the parallel start relaxed. The list leaves out further states, from −1.7 up.", "Without a U, the gap in r²SCAN of a compound with moments on an open d shell can be several times too narrow."]}}